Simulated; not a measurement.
{"formula": "Mn4Co11Ga5", "space_group": "R-3m", "property": "orbital make-up of the electronic states", "method": {"name": "r²SCAN, with Löwdin's projections of the states", "program": "our DFT code", "known_error": "In our tests on 61 crystals, our DFT code and VASP agreed within 0.05 eV on a centre and 1 point on a share nine times in ten, but another choice of orbitals often changes a share by 10 to 60% of itself, and typically moves a centre by 0.1 eV, or by 0.3 for an early metal's d and 0.7 for a metal's p."}, "notes": ["Our DFT code projects the states on free atoms' orbitals, made orthogonal by Löwdin's method, and our own script averages over energy, so counts and shares are approximate.", "A shell's centre is the mean energy of the middle 80% of its filled states, over all its element's atoms, and its marks are the means around their 10% and 90% points. Its count includes its share of the bonds, so a formally empty shell has one too.", "Energies are from the Fermi level, and states are counted down to −12 eV, or −17 for Ga 4s and Ga 4p. A shell may have gaps between its marks, so its centre is a mean and needn't be a level. Weight in a distant band can pull a mark far out, and the centre too.", "Densities of states are of both spins, and are converged to about 5%, except beside narrow peaks and in dips. Those at the Fermi level are averaged over about 0.1 eV, so beside a steep edge they take in its tail.", "The rest of the states lies in shells that aren't named, such as most elements' outer s, or in no orbital, as between the atoms. Most metals' empty p shells aren't projected on, so their neighbours' counts and shares take in part of that weight.", "The remaining notes are on the crystal's structure and ground state.", "r²SCAN can give a metal moments that are too large, or that the real one lacks, and can choose the wrong order."], "caution": "The crystal's structure or ground state is in some doubt; see the notes after the results.", "values": {"filled_shells": {"Mn 3d": {"electrons_per_atom": 5.7, "centre_eV": -2.29, "lower_mark_eV": -4.3, "upper_mark_eV": -0.8}, "Co 3d": {"electrons_per_atom": 7.9, "centre_eV": -2.03, "lower_mark_eV": -4.2, "upper_mark_eV": -0.6}, "Ga 4s": {"electrons_per_atom": 1.3, "centre_eV": -7.61, "lower_mark_eV": -9.5, "upper_mark_eV": -3.4}, "Ga 4p": {"electrons_per_atom": 2.8, "centre_eV": -3.83, "lower_mark_eV": -6.5, "upper_mark_eV": -1.2}}, "states_at_the_fermi_level_per_eV_per_atom": 0.44, "mean_states_per_eV_per_atom_in_ranges_from_the_fermi_level": {"−1.5 to 0 eV": 1.58, "−0.3 to 0 eV": 0.69, "0 to 0.3 eV": 0.35, "0 to 1.5 eV": 0.43}, "shares_at_the_fermi_level_percent": {"Co 3d": 65, "Mn 3d": 18, "Ga 4p": 10, "Ga 4s": 1, "the rest": 7}, "states_at_the_fermi_level_per_eV_per_atom_of_its_element": {"Mn 3d": 0.38, "Co 3d": 0.51, "Ga 4s": 0.021, "Ga 4p": 0.17}}, "structure": {"cell": {"a": 4.027, "c": 49.417}, "sites": [["Mn", "6c", 0, 0, 0.2011], ["Mn", "6c", 0, 0, 0.3999], ["Co", "3a", 0, 0, 0], ["Co", "6c", 0, 0, 0.0488], ["Co", "6c", 0, 0, 0.1508], ["Co", "6c", 0, 0, 0.25], ["Co", "6c", 0, 0, 0.3488], ["Co", "6c", 0, 0, 0.4502], ["Ga", "3b", 0, 0, 0.5], ["Ga", "6c", 0, 0, 0.0996], ["Ga", "6c", 0, 0, 0.299]], "relaxed_in": "r²SCAN", "starting_structure": "a guess, made by putting other elements into another crystal's structure, and relaxing or resizing it with learned potentials"}, "ground_state": {"method": "r²SCAN", "program": "our DFT code", "energy_above_hull_meV_per_atom": 0, "magnetic_order": "antiferromagnetic", "kind_of_order_is_decided_in_this_method": false}, "notes_on_the_results": {"notes": ["Within 1.5 eV of the Fermi level the density of states, per eV and atom and averaged over about 0.1 eV, is highest (2.85) at −1.25 eV. It stays above half of that from −1.73 to −0.93 eV, which reaches beyond those 1.5 eV. Within 1.5 eV of the Fermi level it is lowest (0.26) at +1.40 eV.", "The remaining notes are on the crystal's structure and ground state.", "The magnetic order is undecided, since the lowest states are too close to rank with confidence."]}, "run_times": {"this_property": ["Our DFT code, r²SCAN single point with density of states (40 atoms, 10×10×10 k-mesh, 19×19×19 k-mesh for the density of states, spin-polarised): 93 min on 16 vCPUs (AMD EPYC)."]}}